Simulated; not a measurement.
{"property": "nucleation of a metal on a surface: a small cluster, flat against heaped", "metal": "Pt", "atoms": 3, "substrate": "Rh(111)", "series": ["Pt clusters on Rh(111), by the number of atoms", "Clusters of 3 atoms on Rh(111), by the metal", "Clusters of 3 Pt atoms, by the substrate"], "slab": "The slab was cut from the bulk crystal, and its lowest 32 atoms are held. Its cell has 64 atoms.", "method": "Plane-wave PAW DFT, with a dipole correction, a 3×3 k-mesh and 0.15 eV of Gaussian smearing, from which the energies are extrapolated to none. PBEsol (cutoff 420 eV) chose the structures. r²SCAN+rVV10 (570 eV) and RPBE (420 eV) relaxed those again wherever they give a value, with no wider search. Each of these has its own lattice constant. In the DFT code each final energy had a search for lower electronic states with collinear spins, which doesn't try every magnetic order. There is no spin–orbit, zero-point or thermal term, and no vibrations were calculated. The free atom is in each method's lowest state, which needn't be the real atom's.", "search": "The learned potentials PET-MAD-S v1.6.0 and PET-OMat-S v1.0.0 (with D3) relaxed 200 random, grown and altered starts, and any that split or came within 4.3 Å of its periodic image was dropped. PBEsol at 420 eV on a 2×2 k-mesh shifted off Γ began to relax 14 of their low structures, and went on with 6, of which 3 had the full settings. A potential also chose some of the relaxations' steps, but every structure here ends on DFT's own forces (at most 0.06 eV/Å, or 0.08 in the other relaxed methods).", "definitions": "A cluster is heaped if an atom sits on top of others, or stands over 1.2 Å above one and clearly further from the slab, so an upright one counts. Any other is called flat, and can be tilted, puckered or even three-dimensional. Either may be a saddle. One under which a bond of the slab has parted counts apart, as reacted. Reactions, alloying and defects weren't searched for. But for their difference, the energies are of the lower of flat and heaped, and a positive binding is a gain.", "known_errors": "This method missed our own marks against measurements. In r²SCAN+rVV10, dimers' binding on metals had a median error of 47% (0.09 eV; always guessing the measured median gives 34%), too strong in 6 of 14, with the right sign in 10 of 11 changes over 0.1 eV. Lone atoms' binding, nearly all on metals, had a median error of 26% (0.53 eV; always guessing the measured median gives 15%), too strong in 21 of 26, with the right sign in 48 of 62 changes over 0.1 eV. Whether the flat cluster of six is the lower gave the observed wetting in 50 of 59 pairs, and wrongly said 'wets' in 9 and 'does not wet' in 0, while guessing that metals alone are wetted gets 50. No nitride, silica or passivated face was among these. A search of twice the effort from another seed, on 25 random pairs of this sort, ended over 0.1 eV lower for 8 of 129 structures and as much higher for 1 (by at most 1.2 eV, or 11% of that one's binding against free atoms). It found 6 forms that the first hadn't, and missed 3. With a denser mesh (and a metal one layer thicker) or a wider sheet, the binding per atom of 12 clusters of four against free atoms moved by at most 0.09 eV (2%). Heaped less flat moved by at most 0.11 eV (10% of its mean size), but for one case whose new search missed the lowest heap, by 2.0 eV.", "doubts": ["Some of these results are doubtful; see the notes after them."], "energies_eV": {"heaped less flat, for the whole cluster (positive if flat is lower)": {"PBEsol": 1.64, "r²SCAN+rVV10": 1.72, "RPBE": 1.28}, "binding per atom, against lone adatoms": {"PBEsol": 0.46, "r²SCAN+rVV10": 0.45, "RPBE": 0.34}, "binding of the last atom, against a lone adatom": {"PBEsol": 0.93, "r²SCAN+rVV10": 0.93, "RPBE": 0.74}, "energy per atom over the bulk metal": {"PBEsol": 0.72, "r²SCAN+rVV10": 0.71, "RPBE": 0.43}, "binding per atom, against free atoms": {"PBEsol": 5.69, "r²SCAN+rVV10": 5.4, "RPBE": 4.39}}, "agreement_on_the_sign": {"heaped less flat, for the whole cluster (positive if flat is lower)": "all 3 methods agree", "binding per atom, against lone adatoms": "all 3 methods agree"}, "structures_in_PBEsol": {"surface_cell_ang": [[10.69, 0.0], [5.35, 9.26]], "flat": {"shape": "a line", "raised_atoms": 0, "distances_between_neighbours_ang": [2.54, 2.54], "each_atom's_nearest_in_the_slab_ang": ["Rh 2.51, Rh 2.58, Rh 2.67", "Rh 2.54, Rh 2.64, Rh 2.64", "Rh 2.51, Rh 2.58, Rh 2.67"], "heights_over_the_clean_slab's_highest_atom_but_H_ang": [2.08, 2.09, 2.08], "largest_move_of_a_slab_atom_but_H_ang": 0.07, "bader_charge_e": -0.52, "atoms'_Hirshfeld_moments_muB": [0.0, 0.0, 0.0], "moment_of_the_cell_muB": 0.0, "work_function_eV": 4.99, "binding_within_the_cluster_lifted_off_and_frozen_eV": 6.91, "binding_of_that_frozen_cluster_to_the_slab_eV": 10.17, "distance_to_its_periodic_image_ang": 5.6, "atoms_from_its_middle_ang": ["Pt -1.28 2.19 0.00", "Pt 0.03 0.02 0.01", "Pt 1.26 -2.21 0.00"], "nearest_slab_atoms_ang": ["Rh 0.07 -3.06 -2.04", "Rh -2.61 1.59 -2.04", "Rh -1.27 -0.73 -2.05", "Rh 0.15 1.64 -2.07", "Rh 1.49 -0.69 -2.07", "Rh 2.79 -3.03 -2.02", "Rh -1.23 3.93 -2.02"]}, "heaped": {"shape": "planar", "raised_atoms": 1, "distances_between_neighbours_ang": [2.46, 2.46, 2.64], "each_atom's_nearest_in_the_slab_ang": ["Rh 2.52, Rh 2.55, Rh 2.61", "Rh 4.26", "Rh 2.52, Rh 2.55, Rh 2.61"], "heights_over_the_clean_slab's_highest_atom_but_H_ang": [2.05, 4.12, 2.05], "largest_move_of_a_slab_atom_but_H_ang": 0.08, "bader_charge_e": -0.33, "atoms'_Hirshfeld_moments_muB": [0.0, 0.0, 0.0], "moment_of_the_cell_muB": 0.0, "work_function_eV": 5.15, "binding_within_the_cluster_lifted_off_and_frozen_eV": 8.09, "binding_of_that_frozen_cluster_to_the_slab_eV": 7.34, "distance_to_its_periodic_image_ang": 8.1, "atoms_from_its_middle_ang": ["Pt -0.68 -1.13 -0.69", "Pt 0.05 -0.03 1.38", "Pt 0.64 1.16 -0.69"], "nearest_slab_atoms_ang": ["Rh 0.60 -1.91 -2.72", "Rh 1.95 0.44 -2.72", "Rh -2.11 -1.88 -2.67", "Rh 0.58 2.76 -2.67", "Rh -0.79 0.46 -2.77"]}}, "lone_adatom": {"binding_against_the_free_atom_eV": {"PBEsol": 5.23, "r²SCAN+rVV10": 4.95, "RPBE": 4.05}, "in_PBEsol": {"each_atom's_nearest_in_the_slab_ang": ["Rh 2.53, Rh 2.53, Rh 2.53"], "heights_over_the_clean_slab's_highest_atom_but_H_ang": [2.01], "largest_move_of_a_slab_atom_but_H_ang": 0.04, "bader_charge_e": -0.21, "atoms'_Hirshfeld_moments_muB": [0.0], "moment_of_the_cell_muB": 0.0, "work_function_eV": 5.04}}, "free_atom's_unpaired_electrons": {"PBEsol": 2.0, "r²SCAN+rVV10": 2.0, "RPBE": 2.0}, "bulk_metal_cohesive_energy_eV": {"PBEsol": 6.41, "r²SCAN+rVV10": 6.11, "RPBE": 4.83}, "clean_slab_in_PBEsol": {"work_function_eV": 5.29}, "other_runs": "Those of the lone adatom, the clean slab and the other references are in this pair's record of two atoms, and each smaller cluster's in its own.", "notes_on_the_results": {"doubts": ["The program questioned the state or energy of the free atom in PBEsol (fractionally_occupied_shell).", "The clean slab is magnetic in r²SCAN+rVV10, which may be an artefact, and the energies there include whatever of that magnetism the metal quenches."]}, "run_times": ["search for a cluster's structures on the learned potential PET-MAD-S v1.6.0 (67 atoms): 373 s on 8 vCPUs (AMD EPYC).", "search for a cluster's structures on the learned potential PET-OMat-S v1.0.0 (67 atoms): 317 s on 8 vCPUs (AMD EPYC).", "PBEsol points of a first look at a cluster (first steps chosen on PET-MAD-S v1.6.0, corrected to them), in the DFT code, 9 runs (67 atoms): 54 to 231 s each on 8 vCPUs (AMD EPYC, AMD EPYC 9755, Intel Xeon).", "PBEsol points of a first look at a cluster (first steps chosen on PET-OMat-S v1.0.0, corrected to them), in the DFT code, 5 runs (67 atoms): 49 to 138 s each on 8 vCPUs (AMD EPYC, Intel Xeon).", "PBEsol points that relax a cluster, with the search for lower states (first steps chosen on PET-MAD-S v1.6.0, corrected to them), in the DFT code, 3 runs (67 atoms): 213 to 317 s each on 16 vCPUs (AMD EPYC).", "r²SCAN+rVV10 points that relax a cluster, with the search for lower states (first steps chosen on PET-MAD-S v1.6.0, corrected to them), in the DFT code, 2 runs (67 atoms): 644 to 757 s each on 16 vCPUs (AMD EPYC).", "RPBE points that relax a cluster, with the search for lower states (first steps chosen on PET-MAD-S v1.6.0, corrected to them), in the DFT code, 2 runs (67 atoms): 397 to 398 s each on 16 vCPUs (AMD EPYC, Intel Xeon).", "PBEsol single points of a cluster lifted off its slab, with the search for lower states, in the DFT code, 2 runs (3 atoms): 31 to 40 s each on 8 vCPUs (AMD EPYC, Intel Xeon)."]}